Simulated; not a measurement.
{"formula": "CsZn4Sb3O12", "space_group": "R3", "property": "effective masses", "method": {"name": "r²SCAN without spin–orbit coupling or phonons, as the bare bands' conductivity masses, averaged over each edge's carriers at 300 K", "program": "The DFT code and BoltzTraP2 26.3.1", "known_error": "We have no test on bands as narrow as its holes', whose masses depend strongly on the functional, and whose real carriers often hop as small polarons, while in our tests the electrons' masses of 12 semiconductors were 8% off HSE06's."}, "notes": ["A carrier's mass is the harmonic mean over directions.", "The distance to the next band is the least at one k-point, among the states within 0.1 eV of the edge.", "Spin–orbit coupling on its heavy atoms can change the masses markedly.", "Coordinates of k are in the reciprocal axes of the conventional cell.", "The remaining notes are on the crystal's structure and ground state.", "The gap of an oxide of Zn, Cd, In or tetravalent Sn in r²SCAN is often half the real one."], "structure": {"cell": {"a": 11.005, "c": 7.337}, "sites": [["Cs", "3a", 0, 0, 0.0003], ["Zn", "3a", 0, 0, 0.4889], ["Zn", "9b", 0.1147, 0.3638, 0.8996], ["Sb", "9b", 0.0189, 0.5737, 0.1427], ["O", "9b", 0.0145, 0.6076, 0.6427], ["O", "9b", 0.0546, 0.181, 0.3448], ["O", "9b", 0.1185, 0.3774, 0.6319], ["O", "9b", 0.1792, 0.6977, 0.3105]], "relaxed_in": "r²SCAN", "starting_structure": "a guess, made by putting other elements into another crystal's structure, and relaxing or resizing it with learned potentials"}, "values": {"electron_mass_mₑ": 0.28, "electron_density_of_states_mass_mₑ": 0.28, "effective_density_of_conduction_states_at_300_K_per_cm3": 3.7e+18, "conduction_bottom_at": "Γ", "distance_to_the_next_conduction_band_eV": 2.85, "hole_mass_mₑ": 6.4, "hole_masses_by_direction_mₑ": {"in the ab plane": 5.0, "along c": 14}, "hole_density_of_states_mass_mₑ": 16, "effective_density_of_valence_states_at_300_K_per_cm3": 1.7e+21, "valence_top_at": "near k = (0.22, 0.78, 0.28)", "distance_to_the_next_valence_band_eV": 0.0}, "ground_state": {"method": "r²SCAN", "program": "dft", "energy_above_hull_meV_per_atom": 1, "magnetic_order": "none"}, "run_times": {"this_property": ["r²SCAN single point with band energies, 6 runs (20 atoms, 32 k-points): from 14 s (bands at 76 k-points) to 68 s (bands at 320 k-points) on 16 vCPUs, summing to 3.6 min.", "r²SCAN single point with band energies (20 atoms, 32 k-points, bands at 1 k-point): 9 s on 4 vCPUs (AMD EPYC).", "BoltzTraP2, band interpolation and Boltzmann transport (20 atoms, 7 bands, 630 irreducible k-points): 29 s on 4 vCPUs (AMD EPYC).", "Together these used 60 vCPU-minutes."]}}